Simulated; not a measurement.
{"formula": "GaAsO3", "space_group": "Pcca", "property": "lattice thermal conductivity", "of": {"temperature_K": 300}, "method": {"name": "harmonic phonons by finite displacements in r²SCAN", "program": "Our DFT code for the forces and phonopy 4.13 for the interpolation, with our own scripts for the force constants and sums", "known_error": "In our tests of r²SCAN, 11 of 136 crystals with a measured structure had an imaginary mode, and in 7 crystals whose lowest mode was at 20i to 73i cm⁻¹, VASP's lay within 9 cm⁻¹ of it."}, "notes": ["The remaining notes are on the crystal's structure and ground state.", "The gap in r²SCAN is typically 20 to 30% too narrow, by our tests."], "caution": "Some of these results are doubtful; see the notes after them.", "structure": {"cell": {"a": 5.232, "b": 4.862, "c": 9.943}, "sites": [["Ga", "4d", 0.25, 0, 0.1479], ["As", "4e", 0.25, 0.5, 0.4184], ["O", "4c", 0, 0.1463, 0.25], ["O", "8f", 0.0933, 0.2779, 0.5422]], "relaxed_in": "r²SCAN", "starting_structure": "a guess, made by putting other elements into another crystal's structure, and relaxing or resizing it with learned potentials"}, "values": {"conductivity_W_per_m_K": null}, "ground_state": {"method": "r²SCAN", "program": "our DFT code", "energy_above_hull_meV_per_atom": 128, "magnetic_order": "none"}, "notes_on_the_results": {"notes": ["No conductivity was calculated, since the Boltzmann equation needs every phonon to be real.", "There are imaginary modes at 3 of the 8 wavevectors that were calculated. The lowest calculated mode is 75i cm⁻¹ at Γ. It has 62% of its kinetic energy on As and 29% on O. So the crystal would distort at 0 K, unless zero-point motion prevents it. Heat can make such a structure stable, which harmonic phonons can't show."]}, "run_times": {"this_property": ["Our DFT code, r²SCAN single point (20 atoms, 128 k-points): 51 s on 4 vCPUs (Intel Xeon).", "Our DFT code, r²SCAN single point, 75 runs: from 10 s (20 atoms, 128 k-points) to 84 s (40 atoms, 64 k-points) on 16 vCPUs, summing to 41 min.", "Our DFT code, r²SCAN DFPT permittivity and Born charges with their ground state (20 atoms, 64 k-points, further k-points of its own for the field's response): 71 s on 16 vCPUs (Intel Xeon).", "phonopy, phonon spectrum and thermal properties from given force constants (20 atoms): 4 s on 4 vCPUs (AMD EPYC).", "phonopy, phonon density of states from given force constants (20 atoms): 2 s on 4 vCPUs (AMD EPYC).", "Together these used 11 vCPU-hours."]}}